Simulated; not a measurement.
{"series": "Wet etching by HF with H₃O⁺, with 3 further water molecules: Si(OH)₃ bound to another Si through O", "what_changes": "the group that leaves", "about": "These values are gathered from the members' own records, and the series may have further members that aren't given here. A pair of members is compared in the methods that have both. The methods disagree on it if two put it in opposite orders, each by more than any stated margin, and it's otherwise too close to tell if one is within that margin. Signs are counted likewise. A percentage is null where the mean size is within the margin. Agreement between methods doesn't show that they're right.", "quantities": [{"quantity": "the free-energy barrier at 25 °C, in kJ/mol, as the largest rise from the separate reactants, their complex or an intermediate", "methods_and_checks": ["Each cluster is a free molecule, whose name gives the bond that breaks after a dash, or as atoms 1 and 2 of its SMILES, and one step's rate isn't a film's etch rate. The functionals' values are def2-TZVPD single points by PySCF 2.15.1, in SMD water unless another continuum is named, on B3LYP-D4's structures, which a learned potential proposed, and with B3LYP-D4's vibrations. Any CCSD(T) is Psi4 1.11's DLPNO, with MP2's correction to the basis limit and ωB97M-V's solvation. The separate reactants are the cluster alone, and the etchant with its waters, each at 1 mol/L but for water, which is pure. Every method's barrier is along the path whose top is the lowest found by ωB97M-V, though it may start from a minimum beside that path, and every method's highest free energy is on that same path, which needn't be the lowest by the other methods. These calculations missed their check against measurements. ωB97M-V's barriers are 13 kJ/mol (17%) off on average for molecules in water, and order 49 of 53 clearly different pairs rightly, but its differences are about as far off as the measured ones are large. Against films' etch rates it's 27 kJ/mol (30%) off for Si, Ge and their compounds, and 44 (54%) too low for metals' oxides. It orders only 24 of 35 clear pairs of films rightly, and wrongly makes nitride faster than silica in dilute HF, and Ge slower than Si in H₂O₂.", "The etchant's parts start together, and the cost of bringing them together from a dilute bath is left out."], "members": [{"member": "Si(OH)₃–OSiH₃", "note": "Associative. Its zero leaves out the coming together of HF and H₃O⁺ from a dilute bath, whose free energy is +21 kJ/mol by ωB97M-V at 1 mol/L, from three waters round each.", "ωB97M-V": 62.5, "PBE0-D3(BJ)": 65.8, "r²SCAN-D4": 60.1, "LC-ωPBE-D3(BJ)": 67.4, "CCSD(T)": 70.0, "ωB97M-V in C-PCM": 73.5}, {"member": "Si(OH)₃–OSi(CH₃)₃", "note": "Associative. Its zero leaves out the coming together of HF and H₃O⁺ from a dilute bath, whose free energy is +21 kJ/mol by ωB97M-V at 1 mol/L, from three waters round each.", "ωB97M-V": 65.0, "PBE0-D3(BJ)": 66.5, "r²SCAN-D4": 61.0, "LC-ωPBE-D3(BJ)": 67.8, "ωB97M-V in C-PCM": 75.5}, {"member": "Si(OH)₃–OSi(NH₂)₃", "note": "Associative. Its zero leaves out the coming together of HF and H₃O⁺ from a dilute bath, whose free energy is +21 kJ/mol by ωB97M-V at 1 mol/L, from three waters round each.", "ωB97M-V": 29.8, "PBE0-D3(BJ)": 42.4, "r²SCAN-D4": 34.8, "LC-ωPBE-D3(BJ)": 34.4, "ωB97M-V in C-PCM": 33.2}, {"member": "Si(OH)₃–OSi(OH)₃", "note": "Associative. Its zero leaves out the coming together of HF and H₃O⁺ from a dilute bath, whose free energy is +21 kJ/mol by ωB97M-V at 1 mol/L, from three waters round each.", "ωB97M-V": 58.0, "PBE0-D3(BJ)": 58.3, "r²SCAN-D4": 52.3, "LC-ωPBE-D3(BJ)": 63.3, "CCSD(T)": 66.4, "ωB97M-V in C-PCM": 54.9}, {"member": "Si(OH)₃–OSi(OSiH₃)₃", "note": "Associative. Its zero leaves out the coming together of HF and H₃O⁺ from a dilute bath, whose free energy is +21 kJ/mol by ωB97M-V at 1 mol/L, from three waters round each.", "ωB97M-V": 62.3, "PBE0-D3(BJ)": 61.9, "r²SCAN-D4": 58.4, "LC-ωPBE-D3(BJ)": 65.2, "ωB97M-V in C-PCM": 70.2}, {"member": "Si(OH)₃–OSi(OH)₂F", "note": "Associative. Its zero leaves out the coming together of HF and H₃O⁺ from a dilute bath, whose free energy is +21 kJ/mol by ωB97M-V at 1 mol/L, from three waters round each. Its record lists a doubt.", "ωB97M-V": 59.9, "PBE0-D3(BJ)": 60.0, "r²SCAN-D4": 53.8, "LC-ωPBE-D3(BJ)": 65.4, "ωB97M-V in C-PCM": 65.0}, {"member": "Si(OH)₃–OSi(OH)F₂", "note": "Associative. Its zero leaves out the coming together of HF and H₃O⁺ from a dilute bath, whose free energy is +21 kJ/mol by ωB97M-V at 1 mol/L, from three waters round each.", "ωB97M-V": 58.8, "PBE0-D3(BJ)": 59.0, "r²SCAN-D4": 53.0, "LC-ωPBE-D3(BJ)": 62.3, "ωB97M-V in C-PCM": 70.0}, {"member": "Si(OH)₃–OSiF₃", "note": "Associative. Its zero leaves out the coming together of HF and H₃O⁺ from a dilute bath, whose free energy is +21 kJ/mol by ωB97M-V at 1 mol/L, from three waters round each.", "ωB97M-V": 46.9, "PBE0-D3(BJ)": 50.2, "r²SCAN-D4": 44.7, "LC-ωPBE-D3(BJ)": 51.7, "ωB97M-V in C-PCM": 57.7}], "agreement": {"margin": 4.0, "all methods": {"on_each_member's_sign": {"agree": 8, "disagree": 0}, "on_each_pair's_order": {"agree": 14, "disagree": 0, "too_close_to_tell": 14}}, "PBE0-D3(BJ) against ωB97M-V": {"on_each_member's_sign": {"agree": 8, "disagree": 0}, "on_each_pair's_order": {"agree": 17, "disagree": 0, "too_close_to_tell": 11}, "mean_difference": 2.61, "mean_absolute_difference_as_percent_of_the_mean_size": 4.9, "mean_absolute_difference_in_changes_between_members_as_percent_of_their_mean_size": 34.7}, "r²SCAN-D4 against ωB97M-V": {"on_each_member's_sign": {"agree": 8, "disagree": 0}, "on_each_pair's_order": {"agree": 18, "disagree": 0, "too_close_to_tell": 10}, "mean_difference": -3.14, "mean_absolute_difference_as_percent_of_the_mean_size": 7.9, "mean_absolute_difference_in_changes_between_members_as_percent_of_their_mean_size": 31.2}, "LC-ωPBE-D3(BJ) against ωB97M-V": {"on_each_member's_sign": {"agree": 8, "disagree": 0}, "on_each_pair's_order": {"agree": 16, "disagree": 0, "too_close_to_tell": 12}, "mean_difference": 4.29, "mean_absolute_difference_as_percent_of_the_mean_size": 7.7, "mean_absolute_difference_in_changes_between_members_as_percent_of_their_mean_size": 10.4}, "ωB97M-V in C-PCM against ωB97M-V": {"on_each_member's_sign": {"agree": 8, "disagree": 0}, "on_each_pair's_order": {"agree": 17, "disagree": 0, "too_close_to_tell": 11}, "mean_difference": 7.1, "mean_absolute_difference_as_percent_of_the_mean_size": 14.2, "mean_absolute_difference_in_changes_between_members_as_percent_of_their_mean_size": 46.6}, "CCSD(T) against ωB97M-V": {"on_each_member's_sign": {"agree": 2, "disagree": 0}, "on_each_pair's_order": {"agree": 0, "disagree": 0, "too_close_to_tell": 1}, "mean_difference": 7.95, "mean_absolute_difference_as_percent_of_the_mean_size": 13.2, "mean_absolute_difference_in_changes_between_members_as_percent_of_their_mean_size": 20.0}}}, {"quantity": "the path's highest free energy above the separate reactants at 25 °C, in kJ/mol", "methods_and_checks": ["Each cluster is a free molecule, whose name gives the bond that breaks after a dash, or as atoms 1 and 2 of its SMILES, and one step's rate isn't a film's etch rate. The functionals' values are def2-TZVPD single points by PySCF 2.15.1, in SMD water unless another continuum is named, on B3LYP-D4's structures, which a learned potential proposed, and with B3LYP-D4's vibrations. Any CCSD(T) is Psi4 1.11's DLPNO, with MP2's correction to the basis limit and ωB97M-V's solvation. The separate reactants are the cluster alone, and the etchant with its waters, each at 1 mol/L but for water, which is pure. Every method's barrier is along the path whose top is the lowest found by ωB97M-V, though it may start from a minimum beside that path, and every method's highest free energy is on that same path, which needn't be the lowest by the other methods. These calculations missed their check against measurements. ωB97M-V's barriers are 13 kJ/mol (17%) off on average for molecules in water, and order 49 of 53 clearly different pairs rightly, but its differences are about as far off as the measured ones are large. Against films' etch rates it's 27 kJ/mol (30%) off for Si, Ge and their compounds, and 44 (54%) too low for metals' oxides. It orders only 24 of 35 clear pairs of films rightly, and wrongly makes nitride faster than silica in dilute HF, and Ge slower than Si in H₂O₂.", "The etchant's parts start together, and the cost of bringing them together from a dilute bath is left out."], "members": [{"member": "Si(OH)₃–OSiH₃", "ωB97M-V": 62.5, "PBE0-D3(BJ)": 65.8, "r²SCAN-D4": 60.1, "LC-ωPBE-D3(BJ)": 67.4, "CCSD(T)": 70.0, "ωB97M-V in C-PCM": 73.5}, {"member": "Si(OH)₃–OSi(CH₃)₃", "ωB97M-V": 65.0, "PBE0-D3(BJ)": 66.5, "r²SCAN-D4": 61.0, "LC-ωPBE-D3(BJ)": 67.8, "ωB97M-V in C-PCM": 75.5}, {"member": "Si(OH)₃–OSi(NH₂)₃", "ωB97M-V": -5.1, "PBE0-D3(BJ)": -0.5, "r²SCAN-D4": -4.9, "LC-ωPBE-D3(BJ)": -3.4, "ωB97M-V in C-PCM": -10.7}, {"member": "Si(OH)₃–OSi(OH)₃", "ωB97M-V": 58.0, "PBE0-D3(BJ)": 58.3, "r²SCAN-D4": 52.3, "LC-ωPBE-D3(BJ)": 63.3, "CCSD(T)": 66.4, "ωB97M-V in C-PCM": 54.9}, {"member": "Si(OH)₃–OSi(OSiH₃)₃", "ωB97M-V": 62.3, "PBE0-D3(BJ)": 61.9, "r²SCAN-D4": 58.4, "LC-ωPBE-D3(BJ)": 65.2, "ωB97M-V in C-PCM": 70.2}, {"member": "Si(OH)₃–OSi(OH)₂F", "ωB97M-V": 59.9, "PBE0-D3(BJ)": 60.0, "r²SCAN-D4": 53.8, "LC-ωPBE-D3(BJ)": 65.4, "ωB97M-V in C-PCM": 65.0}, {"member": "Si(OH)₃–OSi(OH)F₂", "ωB97M-V": 58.8, "PBE0-D3(BJ)": 59.0, "r²SCAN-D4": 53.0, "LC-ωPBE-D3(BJ)": 62.3, "ωB97M-V in C-PCM": 70.0}, {"member": "Si(OH)₃–OSiF₃", "ωB97M-V": 46.9, "PBE0-D3(BJ)": 50.2, "r²SCAN-D4": 44.7, "LC-ωPBE-D3(BJ)": 51.7, "ωB97M-V in C-PCM": 57.7}], "agreement": {"margin": 4.0, "all methods": {"on_each_member's_sign": {"agree": 7, "disagree": 0, "too_close_to_tell": 1}, "on_each_pair's_order": {"agree": 14, "disagree": 0, "too_close_to_tell": 14}}, "PBE0-D3(BJ) against ωB97M-V": {"on_each_member's_sign": {"agree": 7, "disagree": 0, "too_close_to_tell": 1}, "on_each_pair's_order": {"agree": 17, "disagree": 0, "too_close_to_tell": 11}, "mean_difference": 1.61, "mean_absolute_difference_as_percent_of_the_mean_size": 3.3, "mean_absolute_difference_in_changes_between_members_as_percent_of_their_mean_size": 10.6}, "r²SCAN-D4 against ωB97M-V": {"on_each_member's_sign": {"agree": 8, "disagree": 0}, "on_each_pair's_order": {"agree": 18, "disagree": 0, "too_close_to_tell": 10}, "mean_difference": -3.74, "mean_absolute_difference_as_percent_of_the_mean_size": 7.2, "mean_absolute_difference_in_changes_between_members_as_percent_of_their_mean_size": 12.4}, "LC-ωPBE-D3(BJ) against ωB97M-V": {"on_each_member's_sign": {"agree": 7, "disagree": 0, "too_close_to_tell": 1}, "on_each_pair's_order": {"agree": 16, "disagree": 0, "too_close_to_tell": 12}, "mean_difference": 3.93, "mean_absolute_difference_as_percent_of_the_mean_size": 7.5, "mean_absolute_difference_in_changes_between_members_as_percent_of_their_mean_size": 8.0}, "ωB97M-V in C-PCM against ωB97M-V": {"on_each_member's_sign": {"agree": 8, "disagree": 0}, "on_each_pair's_order": {"agree": 17, "disagree": 0, "too_close_to_tell": 11}, "mean_difference": 5.98, "mean_absolute_difference_as_percent_of_the_mean_size": 15.6, "mean_absolute_difference_in_changes_between_members_as_percent_of_their_mean_size": 35.7}, "CCSD(T) against ωB97M-V": {"on_each_member's_sign": {"agree": 2, "disagree": 0}, "on_each_pair's_order": {"agree": 0, "disagree": 0, "too_close_to_tell": 1}, "mean_difference": 7.95, "mean_absolute_difference_as_percent_of_the_mean_size": 13.2, "mean_absolute_difference_in_changes_between_members_as_percent_of_their_mean_size": 20.0}}}]}